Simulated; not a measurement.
{"formula": "Pb(PF6)F", "space_group": "P-1", "property": "orbital make-up of the electronic states", "method": {"name": "r²SCAN+rVV10, with Löwdin's projections of the states", "program": "our DFT code", "known_error": "In our tests on 61 crystals, our DFT code and VASP agreed within 0.05 eV on a centre and 1 point on a share nine times in ten, but another choice of orbitals often changes a share by 10 to 60% of itself, and typically moves a centre by 0.1 eV, or by 0.3 for an early metal's d and 0.7 for a metal's p."}, "notes": ["Our DFT code projects the states on free atoms' orbitals, made orthogonal by Löwdin's method, and our own script averages over energy, so counts and shares are approximate.", "A shell's centre is the mean energy of the middle 80% of its filled states, over all its element's atoms, and its marks are the means around their 10% and 90% points. Its count includes its share of the bonds, so a formally empty shell has one too.", "What a shell has below the lowest energy that is counted, as in the 2s bands of N, O and F, is left out, so its count can be short.", "Energies are from the valence-band top, and states are counted down to −12 eV, or −17 for Pb 6s. A shell may have gaps between its marks, so its centre is a mean and needn't be a level. Weight in a distant band can pull a mark far out, and the centre too.", "The shares of the highest filled and the lowest empty state are means over any states that are degenerate with them. Those within 0.3 eV can differ, since a flatter band nearby can outweigh that state.", "The rest of the states lies in shells that aren't named, such as most elements' outer s, or in no orbital, as between the atoms.", "These states are calculated without spin–orbit coupling, which would split Pb 6p.", "The remaining notes are on the crystal's structure and ground state.", "Without spin–orbit coupling, the gap in r²SCAN+rVV10 of a halide of Tl or Pb is typically about 10% too narrow.", "With spin–orbit coupling a gap in r²SCAN+rVV10 is usually too narrow, so it needn't be nearer the real one than the gap without."], "structure": {"cell": {"a": 4.55, "b": 7.054, "c": 7.226, "alpha": 106.16, "beta": 101.89, "gamma": 90.42}, "sites": [["Pb", "2i", 0.1759, 0.3414, 0.2883], ["P", "2i", 0.3528, 0.1889, 0.7877], ["F", "2i", 0.0894, 0.0689, 0.8365], ["F", "2i", 0.1409, 0.1843, 0.5762], ["F", "2i", 0.2151, 0.3955, 0.8883], ["F", "2i", 0.2806, 0.5828, 0.5868], ["F", "2i", 0.3844, 0.6891, 0.2596], ["F", "2i", 0.4375, 0.7994, 0.9989], ["F", "2i", 0.4844, 0.9843, 0.689]], "relaxed_in": "r²SCAN+rVV10", "starting_structure": "a guess, made by putting other elements into another crystal's structure, and relaxing or resizing it with learned potentials"}, "values": {"filled_shells": {"Pb 6s": {"electrons_per_atom": 1.9, "centre_eV": -3.69, "lower_mark_eV": -6.7, "upper_mark_eV": -0.1}, "Pb 6p": {"electrons_per_atom": 0.6, "centre_eV": -2.99, "lower_mark_eV": -6.4, "upper_mark_eV": -0.4}, "P 3p": {"electrons_per_atom": 0.8, "centre_eV": -6.46, "lower_mark_eV": -6.8, "upper_mark_eV": -5.5}, "F 2p": {"electrons_per_atom": 5.5, "centre_eV": -3.03, "lower_mark_eV": -6.4, "upper_mark_eV": -1.1}}, "shares_within_0.3_eV_of_the_valence_band_top_percent": {"F 2p": 60, "Pb 6s": 32, "Pb 6p": 6, "the rest": 1}, "shares_within_0.3_eV_of_the_conduction_band_bottom_percent": {"Pb 6p": 73, "F 2p": 9, "P 3p": 1, "the rest": 17}, "shares_of_the_highest_filled_state_percent": {"F 2p": 63, "Pb 6s": 30, "Pb 6p": 6, "the rest": 1}, "shares_of_the_lowest_empty_state_percent": {"Pb 6p": 70, "F 2p": 9, "the rest": 20}}, "ground_state": {"method": "r²SCAN+rVV10", "program": "our DFT code", "energy_above_hull_meV_per_atom": 0, "magnetic_order": "none"}, "run_times": {"this_property": ["Our DFT code, r²SCAN+rVV10 single point with density of states (18 atoms, 96 k-points, 832-point k-mesh for the density of states): 65 s on 16 vCPUs (Intel Xeon)."]}}